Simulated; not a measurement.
{"reaction": "W(CO)5 + CH3CH2I → W(C2H5)I(CO)5", "what": "Oxidative addition in the gas: the metal inserts into the C–I bond of CH3CH2I.", "about": "One reaction of two uncharged molecules in the gas. The first is a precursor for atomic layer or chemical vapour deposition, a fragment of one or the product of its earlier exchanges, and the other a co-reactant, etchant, by-product or radical that it may meet. Such reactions run where doses overlap, and are only analogues of those on a surface. The reaction was listed by rule, so the same pair may react faster in another way, and its molecules may never have been made. Each is taken as a monomer, though some, such as BH3 and many of Al's, dimerise. Formulas show which atoms are joined, and no multiple bonds.", "method": {"program": "PySCF 2.15.1, in Gaussian basis sets with density fitting. Elements beyond Kr have scalar-relativistic core potentials, and lighter ones no relativity.", "search": "The learned potential OrbMol-v2 searched each molecule's shapes, conformers and spins. It sought the path from random guesses with the bonds half made, and by drawing the free molecules together, and followed each saddle down on both sides. Isomers of one complex are taken to interconvert freely.", "structures": "The lowest few forms of each molecule and the lowest path's saddles were relaxed in ωB97X-D3(BJ), in def2-TZVP with def2-SVP on C and H. So were that path's intermediates, and the reactants' complex and the deepest one where the potential binds them by over 34 kJ/mol, in one whole spin. That functional also gave the harmonic vibrations (by finite differences), the dipoles, the Mayer bond orders and the Hirshfeld charges, whose free atoms are spherical, spin-restricted Hartree–Fock ones.", "energies": "Single points on those structures in def2-TZVPD, with no counterpoise correction. ωB97M-V is the main method, and each molecule has the spin that is lowest in it. Open shells are unrestricted, and so is a singlet saddle, pair's complex or molecule with a partly filled d shell, where ωB97X-D3(BJ) finds that lower. Those states were tested for stability only in that functional, from which the others start. The d⁰ molecules of Cr, Ru and Os were tested too, unless a doubt says otherwise, but are taken as open shells only where all four functionals prefer that by 8 kJ/mol or more, since exact exchange favours it. Other singlet molecules are restricted and untested. r²SCAN has no exact exchange, and usually puts barriers too low. Spin–orbit coupling is left out, but for the levels of free O, OH and halogen atoms, which are from separate first-order PBE0 runs in our DFT code.", "thermal_terms": "Ideal gases at 1 bar, of rigid rotors with unscaled harmonic vibrations, each in one conformer. The entropy of modes under about 100 cm⁻¹ is damped by Grimme's formula. All the methods share these terms.", "rates": "Transition-state theory from the free reactants over each saddle, with Eckart's tunnelling. That is in series with their meeting, as hard spheres 5 Å across, and with the products' parting, by detailed balance with such a meeting (or for a single product, with its falling apart at kT/h). They're forward rates, in the limit of high pressure, with any complex in a steady state. An error of 10 kJ/mol changes one eightfold at 300 °C. The shared entropies' error can be tenfold too, and isn't in the spread."}, "known_errors": ["Against measurements on small molecules, ωB97M-V missed three of our five marks. Its reaction enthalpies are off by 7 kJ/mol on average (8%) in 27 cases with no transition metal, which passed, and by 20 (24%) in 14 with one, which missed. Its 16 rates of abstraction are off threefold on average, which passed. Its 12 other rates are off twentyfold, and their changes between like cases by 106%, which missed. The worst are its only two of transition metals: Ti(NMe2)4 with NH3 is ten million times too slow, for no known reason, and Fe(CO)4 with H2, which changes spin, 20,000 times too fast. Its 20 activation energies are off by 7 kJ/mol (42%), which missed. In that order CCSD(T), which lacks that Ti case, is off by 6%, 16%, elevenfold, eightfold and 21%. Four more cases have no calculated rate. Nearly all the rates are of silanes and germanes, and none is of Mo, W, Ru, Rh or Ir, nor of an exchange between centres, a silylation, an addition to an oxo or a transfer of O.", "In 47 random cases with a rate, most of them small, a separate search from other random starts gave one over ten times higher in 1 (2%), by 300,000 times, and over ten times lower in 2.", "DFT refines only the potential's lowest saddle for a stage, unless that fails. "], "molecules": {"W(CO)5": {"spin": "singlet", "charges_e": ["W +0.13"], "dipole_D": 3.02, "symmetry_number": 4}, "CH3CH2I": {"spin": "singlet", "reacting_bonds": ["C–I 2.13 Å, order 1.03"], "charges_e": ["C -0.08"], "dipole_D": 1.91, "symmetry_number": 1}, "W(C2H5)I(CO)5": {"spin": "singlet", "reacting_bonds": ["W–C 2.35 Å, order 0.76", "W–I 2.79 Å, order 0.77"], "charges_e": ["W +0.09"], "dipole_D": 2.92, "symmetry_number": 1}}, "the_parted_bond_in_the_product": "C–I 4.90 Å, order 0.04", "reaction_enthalpy_at_298_K_kJ_mol": {"ωB97M-V": -92.0, "PW6B95-D3(BJ)": -68.4, "PBE0-D3(BJ)": -66.1, "r²SCAN-D4": -59.1, "range": "32.9 kJ/mol, 46% of their mean size", "signs": "agree"}, "of_which_zero_point_kJ_mol": 2.6, "reaction_entropy_at_298_K_J_mol_K": -168.0, "ωB97M-V_reaction_free_energy_at_1_bar_kJ_mol": {"100 °C": -28.8, "200 °C": -11.5, "300 °C": 5.7, "400 °C": 22.6}, "paths": [{"whole_spin": "singlet", "tries": 128, "path": "The lowest found. A lower one may exist.", "stages": [{"imaginary_mode_cm-1": "412i", "enthalpy_over_the_free_reactants_at_298_K_kJ_mol": {"ωB97M-V": 49.4, "PW6B95-D3(BJ)": 34.2, "PBE0-D3(BJ)": 38.8, "r²SCAN-D4": 36.9, "range": "15.2 kJ/mol, 38% of their mean size", "signs": "agree"}, "of_which_zero_point_kJ_mol": -0.4, "entropy_at_298_K_J_mol_K": -171.9, "parting": ["C–I 2.63 Å, order 0.52"], "forming": ["W–C 2.90 Å, order 0.33", "W–I 2.85 Å, order 0.51"], "charge_on_the_first_reactants_atoms_e": -0.11, "structure_Å": "W 0.00 0.00 0.00; C -0.55 1.86 -0.64; O -0.84 2.88 -1.06; C -1.95 -0.58 -0.46; O -3.00 -0.90 -0.73; C 0.55 -0.33 -1.88; O 0.86 -0.53 -2.97; C 1.95 0.48 0.39; O 3.05 0.75 0.58; C 0.53 -1.98 0.41; O 0.82 -3.07 0.60; C -1.03 2.84 2.45; H -1.55 2.53 3.36; H -1.75 2.90 1.62; H -0.62 3.86 2.60; C 0.14 1.96 2.13; H 0.77 1.64 2.97; H 0.75 2.34 1.31; I -1.05 -0.33 2.63"}], "lowest_complexes_found": [{"what": "the reactants' complex", "enthalpy_over_the_free_reactants_at_298_K_kJ_mol": {"ωB97M-V": -105.6, "PW6B95-D3(BJ)": -107.9, "PBE0-D3(BJ)": -110.6, "r²SCAN-D4": -101.9, "range": "8.7 kJ/mol, 8% of their mean size", "signs": "agree"}, "entropy_at_298_K_J_mol_K": -162.0, "parting": ["C–I 2.13 Å, order 0.99"], "forming": ["W–C 3.91 Å, order 0.00", "W–I 2.79 Å, order 0.49"], "charge_on_the_first_reactants_atoms_e": -0.26}]}], "rates": {"°C": [100, 200, 300, 400], "log10_rate_constant_cm3_per_molecule_and_s": {"ωB97M-V": [-22.3, -20.8, -19.7, -19.0], "PW6B95-D3(BJ)": [-20.2, -19.1, -18.3, -17.8], "PBE0-D3(BJ)": [-20.9, -19.6, -18.8, -18.1], "r²SCAN-D4": [-20.6, -19.4, -18.6, -18.0], "range": [2.1, 1.7, 1.4, 1.2]}, "ωB97M-V_log10_chance_per_collision": [-12.7, -11.2, -10.2, -9.4], "ωB97M-V_limited_at_300_°C_by": "a saddle", "ωB97M-V_tunnelling_factor_at_the_highest_saddle": [1.1, 1.1, 1.0, 1.0]}, "doubts": ["A single product has to lose its energy in collisions, so at a reactor's low pressure the rate can be far lower, or the product may fall apart in another way.", "Only side-on paths were sought, and none by attack on the carbon's back or by radicals.", "Some of these results are doubtful; see the notes after them."], "notes_on_the_results": {"doubts": ["The product's values are for its lowest isomer, whose new ligands are 144° apart. The path may end in a higher isomer that has them side by side, and no way between the two was sought."]}, "run_times": ["search over shapes, conformers and spins, with the learned potential OrbMol-v2, 3 runs (8 to 19 atoms): 19 to 209 s each on 4 vCPUs (AMD EPYC).", "ωB97X-D3(BJ) relaxations and vibrations, and single points in four functionals, in PySCF (11 atoms): 1,196 s on 8 vCPUs (AMD EPYC).", "ωB97X-D3(BJ) relaxations and vibrations, and single points in four functionals, in PySCF (8 atoms): 100 s on 4 vCPUs (AMD EPYC).", "ωB97X-D3(BJ) relaxations and vibrations, and single points in four functionals, in PySCF (19 atoms): 4,166 s on 16 vCPUs (AMD EPYC).", "search for a reaction's path, with the learned potential OrbMol-v2, 2 runs (19 atoms): 570 to 712 s each on 16 vCPUs (AMD EPYC).", "ωB97X-D3(BJ) saddle search and vibrations, and single points in four functionals, in PySCF (19 atoms): 2,215 s on 16 vCPUs (Intel Xeon).", "ωB97X-D3(BJ) relaxation of a complex, its vibrations, and single points in four functionals, in PySCF (19 atoms): 3,020 s on 16 vCPUs (AMD EPYC)."]}